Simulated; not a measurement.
{"series": "The cleavage of hcp Ru, with H between sites, 1 in 1 cell", "what_changes": "the plane", "about": "These values are gathered from the members' own records, and the series may have further members that aren't given here. A pair of members is compared in the methods that have both. The methods disagree on it if two put it in opposite orders, each by more than any stated margin, and it's otherwise too close to tell if one is within that margin. Signs are counted likewise. A percentage is null where the mean size is within the margin. Agreement between methods doesn't show that they're right.", "quantities": [{"quantity": "the change in the relaxed work of separation, in eV for each guest", "methods_and_checks": ["The work of separation is the energy to part the crystal at a cut, per unit area, and so is the sum of the two new faces' energies. The rigid one moves the two sides apart with no atom relaxed, and the traction is its slope with the opening. The relaxed work's change for each guest is the guest's energy on the new face less that in the crystal, which is the segregation energy in Rice and Wang's theory of embrittlement. A negative one weakens the crystal. The number of guests is fixed, as in a fast fracture, and every cell is neutral. r²SCAN relaxed a member in VASP 6.6.1 (a patched build), and any other functional is a single point on its structures, strained to its own lattice but for HSE06 and r²SCAN+rVV10. On the cases calculated so far, the main method passed its check against published measurements, most of them taken from abstracts or at second hand: against hydrogen's measured heats of adsorption on metals, less those of solution, the sign was right in 16 of 16. The size was off by 27% (0.19 eV) at the median of 16, and typically 1.3 times the measured one, and the order was right in 96% of the pairs whose measurements differ by over 30%."], "members": [{"member": "(0 0 0 1)", "r2SCAN": -0.9, "PBEsol": -0.84, "RPBE": -0.83, "r2SCAN+rVV10": -0.89}, {"member": "(1 0 -1 0)", "note": "From either of two starts, a single point for PBEsol's value kept under half the moments of the state that it repeats, so it may be another magnetic state's. From either of two starts, a single point for RPBE's value kept under half the moments of the state that it repeats, so it may be another magnetic state's. r²SCAN gave the host's atoms at the faces moments of up to 0.5 μB, though the crystal isn't a magnet. It tends to overstate metals' magnetism.", "r2SCAN": -0.93, "PBEsol": -0.85, "RPBE": -0.85, "r2SCAN+rVV10": -0.92}], "agreement": {"margin": 0.03, "all methods": {"on_each_member's_sign": {"agree": 2, "disagree": 0}, "on_each_pair's_order": {"agree": 0, "disagree": 0, "too_close_to_tell": 1}}, "PBEsol against r2SCAN": {"on_each_member's_sign": {"agree": 2, "disagree": 0}, "on_each_pair's_order": {"agree": 0, "disagree": 0, "too_close_to_tell": 1}, "mean_difference": 0.07, "mean_absolute_difference_as_percent_of_the_mean_size": 7.7, "mean_absolute_difference_in_changes_between_members_as_percent_of_their_mean_size": 66.7}, "RPBE against r2SCAN": {"on_each_member's_sign": {"agree": 2, "disagree": 0}, "on_each_pair's_order": {"agree": 0, "disagree": 0, "too_close_to_tell": 1}, "mean_difference": 0.075, "mean_absolute_difference_as_percent_of_the_mean_size": 8.2, "mean_absolute_difference_in_changes_between_members_as_percent_of_their_mean_size": 33.3}, "r2SCAN+rVV10 against r2SCAN": {"on_each_member's_sign": {"agree": 2, "disagree": 0}, "on_each_pair's_order": {"agree": 0, "disagree": 0, "too_close_to_tell": 1}, "mean_difference": 0.01, "mean_absolute_difference_as_percent_of_the_mean_size": 1.1, "mean_absolute_difference_in_changes_between_members_as_percent_of_their_mean_size": 0.0}}}, {"quantity": "the change in the peak of the rigid traction, in per cent", "methods_and_checks": ["The work of separation is the energy to part the crystal at a cut, per unit area, and so is the sum of the two new faces' energies. The rigid one moves the two sides apart with no atom relaxed, and the traction is its slope with the opening. The relaxed work's change for each guest is the guest's energy on the new face less that in the crystal, which is the segregation energy in Rice and Wang's theory of embrittlement. A negative one weakens the crystal. The number of guests is fixed, as in a fast fracture, and every cell is neutral. r²SCAN relaxed a member in VASP 6.6.1 (a patched build), and any other functional is a single point on its structures, strained to its own lattice but for HSE06 and r²SCAN+rVV10. On the cases calculated so far, the main method passed its check against published measurements, most of them taken from abstracts or at second hand: against hydrogen's measured heats of adsorption on metals, less those of solution, the sign was right in 16 of 16. The size was off by 27% (0.19 eV) at the median of 16, and typically 1.3 times the measured one, and the order was right in 96% of the pairs whose measurements differ by over 30%."], "members": [{"member": "(0 0 0 1)", "r2SCAN": -23.3, "PBEsol": -19.0, "RPBE": -20.2, "r2SCAN+rVV10": -22.1}, {"member": "(1 0 -1 0)", "note": "From either of two starts, a single point for PBEsol's value kept under half the moments of the state that it repeats, so it may be another magnetic state's. From either of two starts, a single point for RPBE's value kept under half the moments of the state that it repeats, so it may be another magnetic state's. r²SCAN gave the host's atoms at the faces moments of up to 0.5 μB, though the crystal isn't a magnet. It tends to overstate metals' magnetism.", "r2SCAN": -13.1, "PBEsol": -11.3, "RPBE": -11.7, "r2SCAN+rVV10": -12.6}], "agreement": {"margin": 1.0, "all methods": {"on_each_member's_sign": {"agree": 2, "disagree": 0}, "on_each_pair's_order": {"agree": 1, "disagree": 0}}, "PBEsol against r2SCAN": {"on_each_member's_sign": {"agree": 2, "disagree": 0}, "on_each_pair's_order": {"agree": 1, "disagree": 0}, "mean_difference": 3.05, "mean_absolute_difference_as_percent_of_the_mean_size": 16.8, "mean_absolute_difference_in_changes_between_members_as_percent_of_their_mean_size": 24.5}, "RPBE against r2SCAN": {"on_each_member's_sign": {"agree": 2, "disagree": 0}, "on_each_pair's_order": {"agree": 1, "disagree": 0}, "mean_difference": 2.25, "mean_absolute_difference_as_percent_of_the_mean_size": 12.4, "mean_absolute_difference_in_changes_between_members_as_percent_of_their_mean_size": 16.7}, "r2SCAN+rVV10 against r2SCAN": {"on_each_member's_sign": {"agree": 2, "disagree": 0}, "on_each_pair's_order": {"agree": 1, "disagree": 0}, "mean_difference": 0.85, "mean_absolute_difference_as_percent_of_the_mean_size": 4.7, "mean_absolute_difference_in_changes_between_members_as_percent_of_their_mean_size": 6.9}}}]}